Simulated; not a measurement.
{"formula": "Y5Ge3O", "space_group": "P6_3/mcm", "property": "plasma frequency and Fermi velocity", "method": {"name": "r²SCAN", "program": "The DFT code and BoltzTraP2 26.3.1", "known_error": "In our tests on 28 metals, its plasma frequencies missed the measured ones by 13% in the median and were mostly too high, most of all in the magnets Fe and FeSn, at 1.7 and 2.6 times the measured."}, "notes": ["BoltzTraP2 interpolated the bands from 330 irreducible k-points. The sums over the Fermi surface are at 300 K, without spin–orbit coupling. The plasma frequency is Drude's, unscreened. All electrons are taken to have one mean free path λ, which isn't calculated. Correlations that make electrons heavier are left out."], "structure": {"cell": {"a": 8.433, "c": 6.286}, "sites": [["Y", "4d", "1/3", "2/3", 0], ["Y", "6g", 0.2306, 0, 0.25], ["Ge", "6g", 0.6024, 0, 0.25], ["O", "2b", 0, 0, 0]], "relaxed_in": "r²SCAN", "starting_structure": "a guess, made by putting other elements into another crystal's structure, and relaxing or resizing it with learned potentials"}, "values": {"plasma_frequency_eV": 1.7, "rms_fermi_velocity_1e5_m_per_s": 2.67, "resistivity_times_mean_free_path_1e-16_ohm_m2": 47.5, "lowest_plasma_frequency_eV": 1.64, "highest_plasma_frequency_eV": 1.8, "resistivity_times_mean_free_path_along_best_axis_1e-16_ohm_m2": 35.1, "resistivity_times_mean_free_path_along_worst_axis_1e-16_ohm_m2": 57.8}, "ground_state": {"method": "r²SCAN", "program": "dft", "energy_above_hull_meV_per_atom": 7, "magnetic_order": "none"}, "notes_on_the_results": {"notes": ["The plasma frequency is 1.64 eV in the ab plane and 1.80 along c, with a root mean square of 1.70. On their own k-mesh, these sums have 0.33 states per eV and atom at the Fermi level.", "The resistivity times λ is 57.8 × 10⁻¹⁶ Ω m² in the ab plane and 35.1 along c, with a harmonic mean of 47.5."]}, "run_times": {"this_property": ["r²SCAN single point with band energies, 7 runs (18 atoms, 175 k-points): from 14 s (bands at 60 k-points) to 79 s (bands at 320 k-points) on 16 vCPUs, summing to 3.8 min.", "BoltzTraP2, band interpolation and Boltzmann transport, 4 runs (18 atoms, 6 bands): from 2 s (35 irreducible k-points) to 3 s (330 irreducible k-points) on 4 vCPUs (Intel Xeon), summing to 9 s.", "Together these used 61 vCPU-minutes."]}}